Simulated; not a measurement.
{"material": "amorphous Si₁₄Ga₆Te₈₀", "family": "chalcogenide glasses", "design": {"Ge": 0, "As": 0, "Sb": 0, "Si": 14, "Ga": 6, "chalcogens": {"Te": 100}}, "nominal_atomic_percent": {"Si": 14, "Ga": 6, "Te": 80.0}, "method": "One small cell of this glass, which a learned potential quenched from the melt. r²SCAN-D3 in the DFT code relaxed the atoms without spin, in a cell whose volume the potential had set, and HSE06 was run on the result. A gap lies between a cell's highest filled and lowest empty levels at Γ. The gap without tail states leaves about four orbitals per hundred atoms out of each band. The formation energy is from the elements' crystals, with no correction. The quench is many orders of magnitude faster than any real melt's, and the glass has no hydrogen or pores, so a deposited film may be denser or lighter. This composition may crystallise or unmix when it is really melted. In tests r²SCAN-D3 lowered the potential's resting cells by 20 to 75 meV/atom, so the potential's structures are approximate.", "check_against_measurements": "None of these values has been checked against measurements.", "atoms_in_the_cell": {"Ga": 4, "Si": 11, "Te": 63}, "shows_crystalline_order": false, "formation_energy_ev_per_atom": 0.006, "r2scan_gap_ev": 0.337, "r2scan_gap_without_tail_states_ev": 1.16, "hse06_gap_ev": 0.477, "hse06_gap_without_tail_states_ev": 1.536, "relaxation": {"converged": true, "steps": 39, "energy_change_ev": -3.736, "largest_force_left_ev_per_angstrom": 0.044}, "structure_from_the_learned_potential": {"cubic_cell_side_angstrom": 14.145, "positions_angstrom": {"Ga": [[1.147, 7.081, 2.983], [3.008, 7.987, 7.717], [11.846, 6.301, 4.162], [1.988, 4.34, 8.894]], "Si": [[9.953, 5.885, 10.81], [4.283, 5.804, 1.134], [11.068, 13.086, 1.797], [2.526, 9.093, 0.198], [6.29, 13.907, 4.244], [5.634, 9.988, 9.405], [9.916, 0.828, 4.689], [4.288, 2.819, 13.047], [13.516, 8.571, 6.613], [13.502, 5.065, 10.889], [7.365, 4.521, 13.374]], "Te": [[7.927, 6.951, 4.829], [2.759, 1.483, 11.534], [6.706, 9.778, 7.119], [5.803, 1.064, 14.079], [13.087, 11.61, 1.418], [2.43, 5.661, 6.707], [8.234, 2.147, 13.29], [3.661, 2.33, 8.964], [3.044, 10.501, 2.232], [2.724, 3.883, 0.59], [10.045, 1.193, 7.146], [0.26, 12.497, 5.536], [11.835, 2.258, 3.835], [12.635, 6.221, 6.647], [12.755, 11.955, 8.495], [5.499, 4.563, 11.685], [7.677, 4.092, 7.989], [12.403, 3.727, 12.705], [10.466, 12.569, 4.211], [6.055, 0.076, 6.731], [0.811, 9.099, 8.603], [11.406, 9.958, 6.846], [11.517, 8.81, 3.418], [10.336, 3.369, 10.788], [0.687, 9.208, 4.512], [6.772, 11.513, 3.629], [9.122, 12.55, 0.275], [4.053, 11.95, 9.385], [8.552, 6.606, 8.862], [4.148, 11.803, 12.176], [13.715, 5.032, 2.844], [0.564, 13.609, 10.124], [0.495, 7.693, 0.522], [4.556, 7.744, 13.671], [1.764, 5.719, 11.114], [1.064, 2.622, 4.982], [9.13, 8.715, 2.065], [9.619, 4.926, 4.018], [0.013, 0.835, 6.8], [1.75, 10.463, 12.379], [1.62, 0.365, 0.024], [7.857, 1.603, 3.46], [9.434, 9.579, 9.722], [13.674, 3.427, 8.958], [8.926, 6.482, 13.033], [4.06, 0.465, 3.254], [13.505, 13.975, 12.593], [8.67, 12.906, 7.588], [3.725, 1.87, 5.659], [6.087, 5.243, 6.067], [10.098, 10.018, 13.887], [11.446, 11.29, 11.006], [11.628, 1.346, 1.227], [5.378, 11.568, 1.182], [7.275, 10.212, 11.327], [7.951, 13.865, 10.154], [4.219, 9.508, 5.938], [3.645, 6.475, 3.457], [4.507, 7.789, 9.839], [0.564, 13.401, 2.792], [10.546, 14.068, 11.055], [12.129, 7.178, 10.627], [6.597, 4.896, 1.609]]}}, "structure_relaxed_by_dft": {"cubic_cell_side_angstrom": 14.145, "positions_angstrom": {"Ga": [[1.216, 7.077, 3.056], [2.733, 8.479, 7.902], [11.826, 6.157, 4.308], [1.81, 4.656, 8.947]], "Si": [[10.049, 5.557, 10.766], [4.27, 5.731, 1.162], [11.049, 12.694, 1.861], [2.776, 9.024, 0.011], [6.191, 13.637, 4.352], [5.62, 10.621, 9.618], [9.69, 0.899, 4.397], [3.871, 2.705, 12.925], [13.546, 8.672, 6.602], [13.609, 5.103, 11.044], [7.043, 4.325, 13.062]], "Te": [[8.129, 6.963, 5.116], [2.115, 1.597, 11.532], [6.521, 9.969, 7.363], [5.439, 0.944, 13.935], [13.172, 11.27, 1.985], [2.49, 6.076, 6.89], [8.02, 1.914, 13.074], [3.556, 2.646, 8.916], [3.242, 10.97, 1.56], [2.521, 4.015, 0.475], [9.799, 1.673, 6.775], [0.397, 12.484, 5.92], [11.538, 2.275, 3.375], [12.764, 6.308, 6.785], [12.212, 12.378, 7.446], [5.136, 4.306, 11.457], [7.239, 4.109, 8.251], [12.787, 3.995, 13.177], [10.362, 12.642, 4.272], [5.929, 14.127, 6.82], [0.466, 9.464, 8.689], [11.304, 9.86, 6.701], [10.71, 8.484, 3.626], [10.723, 3.183, 11.551], [0.872, 9.191, 4.604], [6.732, 11.198, 3.887], [9.408, 11.818, 0.157], [4.371, 12.841, 9.78], [9.491, 5.699, 8.302], [4.12, 12.341, 12.479], [13.775, 5.033, 2.996], [14.118, 13.313, 10.418], [0.672, 7.861, 0.556], [4.792, 7.61, 13.696], [1.761, 6.013, 11.212], [1.333, 2.543, 5.338], [9.688, 7.535, 1.223], [9.623, 4.65, 4.203], [1.923, 0.841, 7.458], [2.254, 10.25, 11.889], [1.463, 0.542, 0.032], [7.522, 1.294, 3.18], [9.285, 9.918, 9.691], [13.581, 3.512, 9.112], [8.245, 6.421, 12.31], [3.859, 14.035, 3.526], [0.119, 12.517, 13.043], [8.511, 13.458, 7.63], [3.816, 2.595, 4.171], [5.988, 5.358, 6.139], [10.775, 9.452, 13.747], [11.459, 11.292, 10.709], [11.32, 0.894, 0.972], [6.023, 11.229, 1.254], [7.253, 10.4, 11.529], [8.192, 0.533, 10.366], [3.959, 9.948, 6.15], [3.805, 6.636, 3.421], [4.155, 8.602, 10.171], [0.053, 13.471, 3.375], [11.184, 14.117, 10.582], [12.029, 7.105, 10.776], [6.553, 4.675, 1.379]]}}, "run_times": ["a learned potential's quench at 0.5 K/ps in LAMMPS, 4 melts to a run, 4 runs (400 atoms): 4,677 to 5,269 s each on 4 vCPUs (AMD EPYC).", "a learned potential's quench of 6 small cells in LAMMPS (78 atoms): 196 s on 4 vCPUs (AMD EPYC).", "r²SCAN-D3 relaxation, 6 runs (77 to 81 atoms): 184 to 1,385 s each on 16 vCPUs (AMD EPYC, Intel Xeon).", "r²SCAN-D3 single point, 6 runs (77 to 81 atoms): 8 to 18 s each on 16 vCPUs (AMD EPYC, Intel Xeon).", "HSE06 single point, 6 runs (77 to 81 atoms): 42 to 96 s each on 16 vCPUs (AMD EPYC, Intel Xeon)."]}